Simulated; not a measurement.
{"material": "amorphous Al₅₅Si₄₅ oxynitride with 36% N", "family": "silicate, aluminate and oxynitride glasses", "design": {"Al": 55, "Mg": 0, "Sr": 0, "La": 0, "Y": 0, "Sc": 0, "Ta": 0, "Ti": 0, "nitrogen": 36}, "nominal_atomic_percent": {"Al": 22.34, "Si": 18.28, "O": 38.0, "N": 21.38}, "method": "One small cell of this glass, which a learned potential quenched from the melt. r²SCAN in the DFT code relaxed the atoms without spin, in a cell whose volume the potential had set, and HSE06 was run on the result. A gap lies between a cell's highest filled and lowest empty levels at Γ, so tail and defect states count. The formation energy is from the elements' crystals and O₂ and N₂ molecules, with no correction. The quench is many orders of magnitude faster than any real melt's, and the glass has no hydrogen or pores, so a deposited film may be denser or lighter. This composition may crystallise, unmix or lose nitrogen when it is really melted.", "check_against_measurements": "None of these values has been checked against measurements.", "atoms_in_the_cell": {"Al": 17, "N": 17, "O": 30, "Si": 15}, "shows_crystalline_order": false, "formation_energy_ev_per_atom": -2.263, "r2scan_gap_ev": 3.294, "hse06_gap_ev": 4.192, "relaxation": {"converged": true, "steps": 6, "energy_change_ev": -0.09, "largest_force_left_ev_per_angstrom": 0.023}, "structure_from_the_learned_potential": {"cubic_cell_side_angstrom": 9.814, "positions_angstrom": {"Al": [[8.276, 5.125, 4.372], [5.846, 5.521, 8.404], [0.793, 8.623, 7.173], [9.552, 9.568, 1.754], [1.594, 0.497, 5.33], [2.308, 5.372, 3.841], [8.713, 2.668, 2.01], [5.523, 8.464, 6.992], [6.254, 1.128, 0.365], [6.712, 9.038, 3.959], [0.245, 6.744, 9.463], [8.475, 0.047, 6.055], [9.638, 7.653, 4.285], [5.631, 3.852, 0.554], [2.423, 7.163, 1.965], [6.408, 2.927, 3.239], [3.614, 4.02, 6.85]], "N": [[9.33, 3.929, 0.857], [3.578, 7.942, 0.608], [6.942, 4.361, 9.294], [8.289, 8.654, 2.998], [9.467, 4.397, 5.681], [5.27, 4.88, 6.842], [2.385, 3.45, 0.442], [6.147, 6.947, 1.664], [2.741, 0.739, 9.489], [1.637, 5.871, 0.63], [8.152, 3.322, 3.724], [3.654, 6.127, 2.835], [1.013, 2.129, 4.798], [9.227, 5.542, 8.307], [1.419, 3.998, 2.931], [3.001, 1.617, 2.464], [0.196, 9.097, 5.357]], "O": [[4.81, 2.252, 0.44], [2.584, 4.93, 7.927], [8.404, 6.051, 2.91], [1.378, 8.806, 1.55], [0.236, 1.488, 2.393], [5.305, 9.681, 3.243], [5.991, 9.307, 0.618], [4.482, 5.1, 9.702], [3.186, 0.311, 4.702], [9.108, 2.671, 8.381], [0.916, 6.906, 6.718], [1.27, 6.856, 3.525], [5.111, 2.237, 4.122], [7.013, 2.078, 1.717], [8.949, 0.65, 0.389], [9.094, 9.725, 7.721], [8.321, 1.721, 5.786], [2.006, 0.155, 7.044], [6.861, 9.079, 5.756], [3.351, 4.984, 5.26], [8.58, 6.641, 5.433], [4.736, 7.397, 5.872], [5.738, 7.372, 8.604], [3.483, 2.351, 7.284], [1.235, 8.222, 8.909], [5.682, 4.277, 2.263], [6.985, 1.226, 8.627], [8.855, 7.523, 0.702], [5.945, 5.725, 4.255], [4.573, 9.733, 7.619]], "Si": [[3.173, 1.99, 0.779], [9.259, 2.833, 5.092], [7.862, 7.234, 1.961], [9.567, 5.774, 6.645], [1.103, 4.3, 1.284], [4.852, 5.829, 5.544], [5.265, 7.911, 0.42], [8.605, 4.117, 9.097], [2.831, 4.918, 9.492], [3.299, 0.858, 7.814], [4.167, 0.984, 3.644], [5.262, 5.85, 2.7], [1.525, 2.307, 3.193], [2.323, 8.962, 0.145], [8.584, 1.154, 8.71]]}}, "structure_relaxed_by_dft": {"cubic_cell_side_angstrom": 9.814, "positions_angstrom": {"Al": [[8.295, 5.126, 4.373], [5.854, 5.516, 8.402], [0.788, 8.634, 7.176], [9.551, 9.608, 1.766], [1.6, 0.501, 5.327], [2.309, 5.358, 3.835], [8.712, 2.736, 2.04], [5.494, 8.47, 6.981], [6.265, 1.129, 0.38], [6.7, 9.015, 3.937], [0.261, 6.714, 9.459], [8.473, 0.057, 6.044], [9.649, 7.666, 4.298], [5.645, 3.862, 0.561], [2.426, 7.144, 1.954], [6.404, 2.923, 3.266], [3.63, 4.035, 6.85]], "N": [[9.34, 3.952, 0.851], [3.579, 7.956, 0.619], [6.951, 4.358, 9.288], [8.3, 8.628, 2.988], [9.472, 4.405, 5.683], [5.287, 4.889, 6.832], [2.397, 3.451, 0.435], [6.142, 6.951, 1.661], [2.753, 0.738, 9.497], [1.652, 5.858, 0.622], [8.146, 3.331, 3.752], [3.647, 6.105, 2.819], [1.028, 2.128, 4.798], [9.237, 5.526, 8.298], [1.395, 4.002, 2.924], [2.979, 1.606, 2.471], [0.197, 9.116, 5.354]], "O": [[4.818, 2.256, 0.47], [2.587, 4.945, 7.918], [8.385, 6.017, 2.888], [1.379, 8.822, 1.567], [0.215, 1.517, 2.391], [5.289, 9.654, 3.244], [5.975, 9.312, 0.601], [4.489, 5.087, 9.684], [3.196, 0.287, 4.717], [9.112, 2.656, 8.399], [0.913, 6.925, 6.711], [1.262, 6.85, 3.519], [5.097, 2.214, 4.11], [7.038, 2.078, 1.733], [8.946, 0.599, 0.369], [9.073, 9.719, 7.711], [8.325, 1.731, 5.813], [1.988, 0.174, 7.048], [6.87, 9.064, 5.732], [3.353, 4.992, 5.257], [8.589, 6.636, 5.419], [4.72, 7.413, 5.853], [5.738, 7.37, 8.601], [3.476, 2.363, 7.281], [1.229, 8.228, 8.919], [5.694, 4.279, 2.275], [6.978, 1.251, 8.639], [8.848, 7.46, 0.687], [5.93, 5.744, 4.259], [4.554, 9.737, 7.614]], "Si": [[3.178, 1.994, 0.79], [9.268, 2.834, 5.114], [7.871, 7.207, 1.946], [9.582, 5.776, 6.65], [1.112, 4.301, 1.275], [4.841, 5.842, 5.552], [5.265, 7.913, 0.416], [8.614, 4.109, 9.096], [2.842, 4.911, 9.478], [3.28, 0.872, 7.815], [4.158, 0.963, 3.645], [5.263, 5.853, 2.707], [1.519, 2.319, 3.198], [2.319, 8.972, 0.163], [8.575, 1.148, 8.712]]}}, "run_times": ["a learned potential's quench at 7 K/ps in LAMMPS, 4 melts to a run, 4 runs (399 to 401 atoms): 4,814 to 4,957 s each on 4 vCPUs (AMD EPYC).", "a learned potential's quench of 6 small cells in LAMMPS (79 atoms): 323 s on 4 vCPUs (AMD EPYC).", "r²SCAN relaxation, 6 runs (79 to 81 atoms): 31 to 67 s each on 16 vCPUs (AMD EPYC).", "r²SCAN single point, 6 runs (79 to 81 atoms): 5 to 9 s each on 16 vCPUs (AMD EPYC, Intel Xeon).", "HSE06 single point, 6 runs (79 to 81 atoms): 12 to 20 s each on 16 vCPUs (AMD EPYC)."]}